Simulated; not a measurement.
{"formula": "PbTc2O6", "space_group": "R-3m", "property": "orbital make-up of the electronic states", "method": {"name": "r²SCAN, with Löwdin's projections of the states", "program": "our DFT code", "known_error": "In our tests on 61 crystals, our DFT code and VASP agreed within 0.05 eV on a centre and 1 point on a share nine times in ten, but another choice of orbitals often changes a share by 10 to 60% of itself, and typically moves a centre by 0.1 eV, or by 0.3 for an early metal's d and 0.7 for a metal's p."}, "notes": ["Our DFT code projects the states on free atoms' orbitals, made orthogonal by Löwdin's method, and our own script averages over energy, so counts and shares are approximate.", "A shell's centre is the mean energy of the middle 80% of its filled states, over all its element's atoms, and its marks are the means around their 10% and 90% points. Its count includes its share of the bonds, so a formally empty shell has one too.", "What a shell has below the lowest energy that is counted, as in the 2s bands of N, O and F, is left out, so its count can be short.", "Energies are from the Fermi level, and states are counted down to −12 eV, or −17 for Pb 6s. A shell may have gaps between its marks, so its centre is a mean and needn't be a level. Weight in a distant band can pull a mark far out, and the centre too.", "Densities of states are of both spins, and are converged to about 5%, except beside narrow peaks and in dips. Those at the Fermi level are averaged over about 0.1 eV, so beside a steep edge they take in its tail.", "The rest of the states lies in shells that aren't named, such as most elements' outer s, or in no orbital, as between the atoms. Most metals' empty p shells aren't projected on, so their neighbours' counts and shares take in part of that weight.", "These states are calculated without spin–orbit coupling, which would split Pb 6p.", "The remaining notes are on the crystal's structure and ground state.", "Without a U, r²SCAN can turn an insulating oxide or halide with moments into a metal.", "r²SCAN can give a metal moments that are too large, or that the real one lacks, and can choose the wrong order."], "values": {"filled_shells": {"Pb 6s": {"electrons_per_atom": 1.8, "centre_eV": -7.05, "lower_mark_eV": -8.9, "upper_mark_eV": -2.5}, "Pb 6p": {"electrons_per_atom": 0.9, "centre_eV": -4.34, "lower_mark_eV": -7.0, "upper_mark_eV": -1.6}, "Tc 4d": {"electrons_per_atom": 4.6, "centre_eV": -4.56, "lower_mark_eV": -7.7, "upper_mark_eV": -0.4}, "O 2p": {"electrons_per_atom": 4.8, "centre_eV": -4.5, "lower_mark_eV": -7.4, "upper_mark_eV": -2.2}}, "states_at_the_fermi_level_per_eV_per_atom": 0.19, "mean_states_per_eV_per_atom_in_ranges_from_the_fermi_level": {"−1.5 to 0 eV": 0.3, "−0.3 to 0 eV": 0.44, "0 to 0.3 eV": 0.2, "0 to 1.5 eV": 0.4}, "shares_at_the_fermi_level_percent": {"Tc 4d": 60, "O 2p": 35, "Pb 6p": 3, "the rest": 2}, "states_at_the_fermi_level_per_eV_per_atom_of_its_element": {"Pb 6s": 0.003, "Pb 6p": 0.051, "Tc 4d": 0.52, "O 2p": 0.1}}, "structure": {"cell": {"a": 10.37, "c": 11.059}, "sites": [["Pb", "3a", 0, 0, 0], ["Pb", "6c", 0, 0, 0.3293], ["Tc", "18g", 0.3495, 0, 0.5], ["O", "18f", 0.2908, 0, 0], ["O", "18h", 0.0954, 0.9046, 0.811], ["O", "18h", 0.1511, 0.8489, 0.4747]], "relaxed_in": "r²SCAN", "starting_structure": "a guess, made by putting other elements into another crystal's structure, and relaxing or resizing it with learned potentials"}, "ground_state": {"method": "r²SCAN", "program": "our DFT code", "energy_above_hull_meV_per_atom": 10, "magnetic_order": "antiferromagnetic"}, "notes_on_the_results": {"notes": ["Within 1.5 eV of the Fermi level the density of states, per eV and atom and averaged over about 0.1 eV, is highest (0.74) at −0.30 eV. It stays above half of that from −0.42 to −0.12 eV. Within 1.5 eV of the Fermi level it is lowest (0.036) at the lower end of that range."]}, "run_times": {"this_property": ["Our DFT code, r²SCAN single point with density of states (27 atoms, 5×5×5 k-mesh, 10×10×10 k-mesh for the density of states, spin-polarised): 5.8 min on 16 vCPUs (Intel Xeon)."]}}